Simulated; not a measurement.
{"series": "Diffusion of Si in place of Al, with one Al vacancy, along grain boundaries of RhAl (CsCl type)", "what_changes": "the boundary", "about": "These values are gathered from the members' own records, and the series may have further members that aren't given here. A pair of members is compared in the methods that have both. The methods disagree on it if two put it in opposite orders, each by more than any stated margin, and it's otherwise too close to tell if one is within that margin. Signs are counted likewise. A percentage is null where the mean size is within the margin. Agreement between methods doesn't show that they're right.", "quantities": [{"quantity": "migration barrier in the easiest direction, in eV", "methods_and_checks": ["r²SCAN forms and saddles in the DFT code, from a learned potential's search, with the other methods as single points on those structures, scaled to their own lattices. They're at 0 K, with one defect in a small periodic cell. Each migration barrier counts from the lowest state in its own cell, so a boundary that binds the mover can have a higher one than the crystal and still carry more. A migration barrier leaves out the cost of forming the defect. Antisites weren't sought beside a guest, while one of the host's own defects stands for any small group that was found with that atom less or more. Too few measurements could be compared to pass or fail our migration barriers in conducting compounds. The mean error of r²SCAN was 1.56 eV for 3 loosely measured activation energies of guests in films of TiN (205% of their size, with all of ours too high). Such measurements disagree widely, and a film may have open gaps between its grains."], "members": [{"member": "Σ3 (112)[1-10] symmetric tilt boundary", "r²SCAN": 1.94, "PBEsol": 1.86, "RPBE": 1.67}, {"member": "Σ5 (310)[001] symmetric tilt boundary", "r²SCAN": 1.35, "PBEsol": 1.32, "RPBE": 1.21}, {"member": "Σ3 (111)[1-10] symmetric tilt boundary", "r²SCAN": 2.08, "PBEsol": 2.12, "RPBE": 1.81}], "agreement": {"margin": 0.05, "all methods": {"on_each_member's_sign": {"agree": 3, "disagree": 0}, "on_each_pair's_order": {"agree": 3, "disagree": 0}}, "PBEsol against r²SCAN": {"on_each_member's_sign": {"agree": 3, "disagree": 0}, "on_each_pair's_order": {"agree": 3, "disagree": 0}, "mean_difference": -0.0233, "mean_absolute_difference_as_percent_of_the_mean_size": 2.8, "mean_absolute_difference_in_changes_between_members_as_percent_of_their_mean_size": 16.4}, "RPBE against r²SCAN": {"on_each_member's_sign": {"agree": 3, "disagree": 0}, "on_each_pair's_order": {"agree": 3, "disagree": 0}, "mean_difference": -0.227, "mean_absolute_difference_as_percent_of_the_mean_size": 12.7, "mean_absolute_difference_in_changes_between_members_as_percent_of_their_mean_size": 17.8}}}, {"quantity": "segregation energy of the lowest state, in eV (negative where it's bound)", "methods_and_checks": ["r²SCAN forms and saddles in the DFT code, from a learned potential's search, with the other methods as single points on those structures, scaled to their own lattices. They're at 0 K, with one defect in a small periodic cell. Each migration barrier counts from the lowest state in its own cell, so a boundary that binds the mover can have a higher one than the crystal and still carry more. A migration barrier leaves out the cost of forming the defect. Antisites weren't sought beside a guest, while one of the host's own defects stands for any small group that was found with that atom less or more. Too few measurements could be compared to pass or fail our migration barriers in conducting compounds. The mean error of r²SCAN was 1.56 eV for 3 loosely measured activation energies of guests in films of TiN (205% of their size, with all of ours too high). Such measurements disagree widely, and a film may have open gaps between its grains. "], "members": [{"member": "Σ3 (112)[1-10] symmetric tilt boundary", "r²SCAN": 0.01, "PBEsol": -0.01, "RPBE": 0.03}, {"member": "Σ5 (310)[001] symmetric tilt boundary", "r²SCAN": -0.67, "PBEsol": -0.68, "RPBE": -0.61}, {"member": "Σ3 (111)[1-10] symmetric tilt boundary", "r²SCAN": -1.2, "PBEsol": -1.38, "RPBE": -1.13}], "agreement": {"margin": 0.05, "all methods": {"on_each_member's_sign": {"agree": 2, "disagree": 0, "too_close_to_tell": 1}, "on_each_pair's_order": {"agree": 3, "disagree": 0}}, "PBEsol against r²SCAN": {"on_each_member's_sign": {"agree": 2, "disagree": 0, "too_close_to_tell": 1}, "on_each_pair's_order": {"agree": 3, "disagree": 0}, "mean_difference": -0.07, "mean_absolute_difference_as_percent_of_the_mean_size": 11.2, "mean_absolute_difference_in_changes_between_members_as_percent_of_their_mean_size": 14.0}, "RPBE against r²SCAN": {"on_each_member's_sign": {"agree": 2, "disagree": 0, "too_close_to_tell": 1}, "on_each_pair's_order": {"agree": 3, "disagree": 0}, "mean_difference": 0.05, "mean_absolute_difference_as_percent_of_the_mean_size": 8.0, "mean_absolute_difference_in_changes_between_members_as_percent_of_their_mean_size": 4.1}}}, {"quantity": "migration barrier in the easiest direction less the perfect crystal's, in eV", "methods_and_checks": ["r²SCAN forms and saddles in the DFT code, from a learned potential's search, with the other methods as single points on those structures, scaled to their own lattices. They're at 0 K, with one defect in a small periodic cell. Each migration barrier counts from the lowest state in its own cell, so a boundary that binds the mover can have a higher one than the crystal and still carry more. A migration barrier leaves out the cost of forming the defect. Antisites weren't sought beside a guest, while one of the host's own defects stands for any small group that was found with that atom less or more. Too few measurements could be compared to pass or fail our migration barriers in conducting compounds. The mean error of r²SCAN was 1.56 eV for 3 loosely measured activation energies of guests in films of TiN (205% of their size, with all of ours too high). Such measurements disagree widely, and a film may have open gaps between its grains."], "members": [{"member": "Σ3 (112)[1-10] symmetric tilt boundary", "r²SCAN": -0.42, "PBEsol": -0.41, "RPBE": -0.4}, {"member": "Σ5 (310)[001] symmetric tilt boundary", "r²SCAN": -1.0, "PBEsol": -0.95, "RPBE": -0.86}, {"member": "Σ3 (111)[1-10] symmetric tilt boundary", "r²SCAN": -0.28, "PBEsol": -0.16, "RPBE": -0.26}], "agreement": {"margin": 0.05, "all methods": {"on_each_member's_sign": {"agree": 3, "disagree": 0}, "on_each_pair's_order": {"agree": 3, "disagree": 0}}, "PBEsol against r²SCAN": {"on_each_member's_sign": {"agree": 3, "disagree": 0}, "on_each_pair's_order": {"agree": 3, "disagree": 0}, "mean_difference": 0.06, "mean_absolute_difference_as_percent_of_the_mean_size": 10.6, "mean_absolute_difference_in_changes_between_members_as_percent_of_their_mean_size": 15.3}, "RPBE against r²SCAN": {"on_each_member's_sign": {"agree": 3, "disagree": 0}, "on_each_pair's_order": {"agree": 3, "disagree": 0}, "mean_difference": 0.06, "mean_absolute_difference_as_percent_of_the_mean_size": 10.6, "mean_absolute_difference_in_changes_between_members_as_percent_of_their_mean_size": 16.7}}}, {"quantity": "activation energy of that mover's dilute flux in the easiest direction less the perfect crystal's, in eV (with the segregation energy counted)", "methods_and_checks": ["r²SCAN forms and saddles in the DFT code, from a learned potential's search, with the other methods as single points on those structures, scaled to their own lattices. They're at 0 K, with one defect in a small periodic cell. Each migration barrier counts from the lowest state in its own cell, so a boundary that binds the mover can have a higher one than the crystal and still carry more. A migration barrier leaves out the cost of forming the defect. Antisites weren't sought beside a guest, while one of the host's own defects stands for any small group that was found with that atom less or more. Too few measurements could be compared to pass or fail our migration barriers in conducting compounds. The mean error of r²SCAN was 1.56 eV for 3 loosely measured activation energies of guests in films of TiN (205% of their size, with all of ours too high). Such measurements disagree widely, and a film may have open gaps between its grains. "], "members": [{"member": "Σ3 (112)[1-10] symmetric tilt boundary", "r²SCAN": -0.4, "PBEsol": -0.42, "RPBE": -0.37}, {"member": "Σ5 (310)[001] symmetric tilt boundary", "r²SCAN": -1.67, "PBEsol": -1.63, "RPBE": -1.47}, {"member": "Σ3 (111)[1-10] symmetric tilt boundary", "r²SCAN": -1.48, "PBEsol": -1.54, "RPBE": -1.39}], "agreement": {"margin": 0.05, "all methods": {"on_each_member's_sign": {"agree": 3, "disagree": 0}, "on_each_pair's_order": {"agree": 3, "disagree": 0}}, "PBEsol against r²SCAN": {"on_each_member's_sign": {"agree": 3, "disagree": 0}, "on_each_pair's_order": {"agree": 3, "disagree": 0}, "mean_difference": -0.0133, "mean_absolute_difference_as_percent_of_the_mean_size": 3.4, "mean_absolute_difference_in_changes_between_members_as_percent_of_their_mean_size": 7.9}, "RPBE against r²SCAN": {"on_each_member's_sign": {"agree": 3, "disagree": 0}, "on_each_pair's_order": {"agree": 3, "disagree": 0}, "mean_difference": 0.107, "mean_absolute_difference_as_percent_of_the_mean_size": 9.0, "mean_absolute_difference_in_changes_between_members_as_percent_of_their_mean_size": 13.4}}}]}